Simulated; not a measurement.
{"formula": "Pa2O5", "space_group": "C2/c", "property": "orbital make-up of the electronic states", "method": {"name": "r²SCAN, with Löwdin's projections of the states", "program": "our DFT code", "known_error": "In our tests on 61 crystals, our DFT code and VASP agreed within 0.05 eV on a centre and 1 point on a share nine times in ten, but another choice of orbitals often changes a share by 10 to 60% of itself, and typically moves a centre by 0.1 eV, or by 0.3 for an early metal's d and 0.7 for a metal's p."}, "notes": ["Our DFT code projects the states on free atoms' orbitals, made orthogonal by Löwdin's method, and our own script averages over energy, so counts and shares are approximate.", "A shell's centre is the mean energy of the middle 80% of its filled states, over all its element's atoms, and its marks are the means around their 10% and 90% points. Its count includes its share of the bonds, so a formally empty shell has one too.", "What a shell has below the lowest energy that is counted, as in the 2s bands of N, O and F, is left out, so its count can be short.", "Energies are from the valence-band top, and states are counted down to −12 eV. A shell may have gaps between its marks, so its centre is a mean and needn't be a level. Weight in a distant band can pull a mark far out, and the centre too.", "In reality the 5f states of Pa are much changed by spin–orbit coupling and by correlation, which are left out, so their figures are only a rough guide.", "The shares of the highest filled and the lowest empty state are means over any states that are degenerate with them. Those within 0.3 eV can differ, since a flatter band nearby can outweigh that state.", "The rest of the states lies in shells that aren't named, such as most elements' outer s, or in no orbital, as between the atoms. Most metals' empty p shells aren't projected on, so their neighbours' counts and shares take in part of that weight.", "The d shell of Pa is wide enough to take in part of the neighbours' states, so its weight in the filled states can be too high.", "The remaining notes are on the crystal's structure and ground state.", "Few compounds of Pa have been made, so a missing competing phase is likelier than usual.", "Where empty 5f levels set the gap, that in r²SCAN can be far narrower than a hybrid functional's, and we haven't tested it against measurement.", "With spin–orbit coupling a gap in r²SCAN is usually too narrow, so it needn't be nearer the real one than the gap without."], "caution": "The crystal's structure or ground state is in some doubt; see the notes after the results.", "structure": {"cell": {"a": 9.297, "b": 6.839, "c": 8.038, "beta": 115.24}, "sites": [["Pa", "4a", 0, 0, 0], ["Pa", "4e", 0, 0.4665, 0.25], ["O", "4e", 0, 0.1184, 0.25], ["O", "8f", 0.0085, 0.3069, 0.9591], ["O", "8f", 0.2392, 0.4735, 0.3643]], "relaxed_in": "r²SCAN", "starting_structure": "a guess, made by putting other elements into another crystal's structure, and relaxing or resizing it with learned potentials"}, "values": {"filled_shells": {"Pa 6d": {"electrons_per_atom": 1.5, "centre_eV": -3.16, "lower_mark_eV": -4.3, "upper_mark_eV": -1.8}, "Pa 5f": {"electrons_per_atom": 1.5, "centre_eV": -1.9, "lower_mark_eV": -3.2, "upper_mark_eV": -0.8}, "O 2p": {"electrons_per_atom": 4.5, "centre_eV": -2.25, "lower_mark_eV": -3.9, "upper_mark_eV": -0.9}}, "shares_within_0.3_eV_of_the_valence_band_top_percent": {"O 2p": 70, "Pa 5f": 17, "Pa 6d": 2, "the rest": 12}, "shares_within_0.3_eV_of_the_conduction_band_bottom_percent": {"Pa 5f": 97, "Pa 6d": 1, "O 2p": 1, "the rest": 1}, "shares_of_the_highest_filled_state_percent": {"O 2p": 72, "Pa 5f": 16, "the rest": 12}, "shares_of_the_lowest_empty_state_percent": {"Pa 5f": 99, "Pa 6d": 1}}, "ground_state": {"method": "r²SCAN", "program": "our DFT code", "energy_above_hull_meV_per_atom": 46, "magnetic_order": "none"}, "notes_on_the_results": {"notes": ["The remaining notes are on the crystal's structure and ground state.", "The crystal lies 46 meV per atom above another structure of this formula, one from our own calculations in space group R-3m."]}, "run_times": {"this_property": ["Our DFT code, r²SCAN single point with density of states (14 atoms, 100 k-points, 968-point k-mesh for the density of states): 51 s on 16 vCPUs (Intel Xeon)."]}}